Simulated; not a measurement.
{"reaction": "Rh(acac)(cod) + CH3CH2I → Rh(C2H5)(acac)(cod)I", "what": "Oxidative addition in the gas: the metal inserts into the C–I bond of CH3CH2I.", "abbreviations": {"acac": "acetylacetonate, C5H7O2", "cod": "1,5-cyclooctadiene, C8H12"}, "about": "One reaction of two uncharged molecules in the gas. The first is a precursor for atomic layer or chemical vapour deposition, a fragment of one or the product of its earlier exchanges, and the other a co-reactant, etchant, by-product or radical that it may meet. Such reactions run where doses overlap, and are only analogues of those on a surface. The reaction was listed by rule, so the same pair may react faster in another way, and its molecules may never have been made. Each is taken as a monomer, though some, such as BH3 and many of Al's, dimerise. Formulas show which atoms are joined, and no multiple bonds.", "method": {"program": "PySCF 2.15.1, in Gaussian basis sets with density fitting. Elements beyond Kr have scalar-relativistic core potentials, and lighter ones no relativity.", "search": "The learned potential OrbMol-v2 searched each molecule's shapes, conformers and spins. It sought the path from random guesses with the bonds half made, and by drawing the free molecules together, and followed each saddle down on both sides. Isomers of one complex are taken to interconvert freely.", "structures": "The lowest few forms of each molecule and the lowest path's saddles were relaxed in ωB97X-D3(BJ), in def2-TZVP with def2-SVP on C and H. So were that path's intermediates, and the reactants' complex and the deepest one where the potential binds them by over 34 kJ/mol, in one whole spin. That functional also gave the harmonic vibrations (by finite differences), the dipoles, the Mayer bond orders and the Hirshfeld charges, whose free atoms are spherical, spin-restricted Hartree–Fock ones.", "energies": "Single points on those structures in def2-TZVPD, with no counterpoise correction. ωB97M-V is the main method, and each molecule has the spin that is lowest in it. Open shells are unrestricted, and so is a singlet saddle, pair's complex or molecule with a partly filled d shell, where ωB97X-D3(BJ) finds that lower. Those states were tested for stability only in that functional, from which the others start. The d⁰ molecules of Cr, Ru and Os were tested too, unless a doubt says otherwise, but are taken as open shells only where all four functionals prefer that by 8 kJ/mol or more, since exact exchange favours it. Other singlet molecules are restricted and untested. r²SCAN has no exact exchange, and usually puts barriers too low. Spin–orbit coupling is left out, but for the levels of free O, OH and halogen atoms, which are from separate first-order PBE0 runs in our DFT code.", "thermal_terms": "Ideal gases at 1 bar, of rigid rotors with unscaled harmonic vibrations, each in one conformer. The entropy of modes under about 100 cm⁻¹ is damped by Grimme's formula. All the methods share these terms.", "rates": "Transition-state theory from the free reactants over each saddle, with Eckart's tunnelling. That is in series with their meeting, as hard spheres 5 Å across, and with the products' parting, by detailed balance with such a meeting (or for a single product, with its falling apart at kT/h). They're forward rates, in the limit of high pressure, with any complex in a steady state. An error of 10 kJ/mol changes one eightfold at 300 °C. The shared entropies' error can be tenfold too, and isn't in the spread."}, "known_errors": ["Against measurements on small molecules, ωB97M-V missed three of our five marks. Its reaction enthalpies are off by 7 kJ/mol on average (8%) in 27 cases with no transition metal, which passed, and by 20 (24%) in 14 with one, which missed. Its 16 rates of abstraction are off threefold on average, which passed. Its 12 other rates are off twentyfold, and their changes between like cases by 106%, which missed. The worst are its only two of transition metals: Ti(NMe2)4 with NH3 is ten million times too slow, for no known reason, and Fe(CO)4 with H2, which changes spin, 20,000 times too fast. Its 20 activation energies are off by 7 kJ/mol (42%), which missed. In that order CCSD(T), which lacks that Ti case, is off by 6%, 16%, elevenfold, eightfold and 21%. Four more cases have no calculated rate. Nearly all the rates are of silanes and germanes, and none is of Mo, W, Ru, Rh or Ir, nor of an exchange between centres, a silylation, an addition to an oxo or a transfer of O.", "In 47 random cases with a rate, most of them small, a separate search from other random starts gave one over ten times higher in 1 (2%), by 300,000 times, and over ten times lower in 2.", "DFT refines only the potential's lowest saddle for a stage, unless that fails. "], "molecules": {"Rh(acac)(cod)": {"spin": "singlet", "charges_e": ["Rh +0.34"], "dipole_D": 0.47, "symmetry_number": 2}, "CH3CH2I": {"spin": "singlet", "reacting_bonds": ["C–I 2.13 Å, order 1.03"], "charges_e": ["C -0.08"], "dipole_D": 1.91, "symmetry_number": 1}, "Rh(C2H5)(acac)(cod)I": {"spin": "singlet", "reacting_bonds": ["Rh–C 2.04 Å, order 0.98", "Rh–I 2.63 Å, order 0.98"], "charges_e": ["Rh +0.42"], "dipole_D": 5.81, "symmetry_number": 1}}, "the_parted_bond_in_the_product": "C–I 3.20 Å, order 0.00", "reaction_enthalpy_at_298_K_kJ_mol": {"ωB97M-V": 3.6, "PW6B95-D3(BJ)": 5.3, "PBE0-D3(BJ)": 17.2, "r²SCAN-D4": 3.2, "range": "14.0 kJ/mol, of values near zero", "signs": "agree"}, "of_which_zero_point_kJ_mol": 6.1, "reaction_entropy_at_298_K_J_mol_K": -185.9, "ωB97M-V_reaction_free_energy_at_1_bar_kJ_mol": {"100 °C": 73.5, "200 °C": 92.5, "300 °C": 111.4, "400 °C": 130.2}, "paths": [{"whole_spin": "singlet", "tries": 184, "path": "The lowest found. A lower one may exist.", "stages": [{"imaginary_mode_cm-1": "368i", "enthalpy_over_the_free_reactants_at_298_K_kJ_mol": {"ωB97M-V": 138.1, "PW6B95-D3(BJ)": 126.0, "PBE0-D3(BJ)": 129.4, "r²SCAN-D4": 108.2, "range": "29.9 kJ/mol, 24% of their mean size", "signs": "agree"}, "of_which_zero_point_kJ_mol": -1.0, "entropy_at_298_K_J_mol_K": -181.6, "parting": ["C–I 2.51 Å, order 0.58"], "forming": ["Rh–C 2.57 Å, order 0.39", "Rh–I 2.64 Å, order 0.69"], "charge_on_the_first_reactants_atoms_e": 0.0, "structure_Å": "Rh 0.00 0.00 0.00; C 0.78 0.68 -4.22; H 0.25 0.51 -5.16; H 1.73 0.12 -4.24; H 1.02 1.75 -4.12; C -0.01 0.23 -3.00; O 0.56 0.53 -1.90; C -1.23 -0.42 -3.21; H -1.52 -0.57 -4.25; C -2.14 -0.90 -2.22; C -3.38 -1.62 -2.72; H -4.22 -1.42 -2.04; H -3.65 -1.34 -3.75; H -3.18 -2.70 -2.69; O -2.01 -0.81 -0.98; C 0.33 2.02 0.61; H 1.08 2.43 -0.09; C -0.97 1.86 0.10; H -1.13 2.15 -0.95; C -2.23 1.74 0.92; H -2.55 2.73 1.29; H -3.02 1.38 0.25; C -2.09 0.75 2.09; H -1.77 1.27 3.01; H -3.07 0.31 2.32; C -1.11 -0.38 1.78; H -1.55 -1.36 1.60; C 0.24 -0.34 2.11; H 0.75 -1.30 2.22; C 0.95 0.84 2.76; H 2.04 0.65 2.70; H 0.72 0.86 3.84; C 0.63 2.18 2.09; H 1.47 2.87 2.23; H -0.23 2.66 2.58; C 3.37 -0.71 -1.17; H 2.85 -0.31 -2.05; H 3.67 -1.75 -1.37; H 4.28 -0.10 -1.01; C 2.50 -0.58 0.05; H 2.31 0.47 0.30; H 2.84 -1.13 0.94; I 0.89 -2.44 -0.44"}]}], "rates": {"°C": [100, 200, 300, 400], "log10_rate_constant_cm3_per_molecule_and_s": {"ωB97M-V": [-35.3, -31.1, -28.4, -26.4], "PW6B95-D3(BJ)": [-33.6, -29.8, -27.3, -25.5], "PBE0-D3(BJ)": [-34.1, -30.2, -27.6, -25.8], "r²SCAN-D4": [-31.1, -27.8, -25.7, -24.1], "range": [4.2, 3.3, 2.7, 2.3]}, "ωB97M-V_log10_chance_per_collision": [-25.6, -21.5, -18.8, -16.9], "ωB97M-V_limited_at_300_°C_by": "a saddle", "ωB97M-V_tunnelling_factor_at_the_highest_saddle": [1.1, 1.1, 1.0, 1.0]}, "doubts": ["A single product has to lose its energy in collisions, so at a reactor's low pressure the rate can be far lower, or the product may fall apart in another way.", "Only side-on paths were sought, and none by attack on the carbon's back or by radicals."], "run_times": ["search over shapes, conformers and spins, with the learned potential OrbMol-v2, 2 runs (35 to 43 atoms): 163 to 424 s each on 16 vCPUs (AMD EPYC).", "ωB97X-D3(BJ) relaxations and vibrations, and single points in four functionals, in PySCF (35 atoms): 6,096 s on 16 vCPUs (AMD EPYC).", "search over shapes, conformers and spins, with the learned potential OrbMol-v2 (8 atoms): 19 s on 4 vCPUs (AMD EPYC).", "ωB97X-D3(BJ) relaxations and vibrations, and single points in four functionals, in PySCF (8 atoms): 100 s on 4 vCPUs (AMD EPYC).", "ωB97X-D3(BJ) relaxations and vibrations, and single points in four functionals, in PySCF (43 atoms): 15,846 s on 32 vCPUs (AMD EPYC).", "search for a reaction's path, with the learned potential OrbMol-v2 (43 atoms): 3,918 s on 16 vCPUs (AMD EPYC).", "ωB97X-D3(BJ) saddle search and vibrations, and single points in four functionals, in PySCF (43 atoms): 16,007 s on 32 vCPUs (Intel Xeon).", "search for a reaction's path, with the learned potential OrbMol-v2 (43 atoms): 3,915 s on 32 vCPUs (AMD EPYC)."]}